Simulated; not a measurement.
{"material": "Ia-3 Sc₂O₃(110) on P2₁/m ZrS₃(001)", "family": "junctions of semiconductors and insulators", "design": {"substrate": "ZrS3", "film": "Sc2O3", "fit": 1}, "method": "One abrupt interface between two stoichiometric slabs in vacuum, at 0 K, with the film strained to the substrate. Indices are on the axes of each space group's standard setting. Each crystal was relaxed beforehand in r²SCAN+rVV10 in VASP. The learned potential PET-MAD ranked its faces and endings, and with D3 chose the arrangement, and but for magnetic metals and some other magnets set the film's thinning and inner displacements and each slab's far face, which DFT holds as they are. r²SCAN+rVV10 in our DFT code (PAW, 480 eV, dipole correction) relaxed up to 6 Å on each side of the interface, and the same atoms of each slab alone, for up to three pairs of endings. The values are those of the pair with the highest work of separation less the cost of its two cuts, which is the potential's less what the bare slabs gain in DFT. Band edges are those of the unstrained bulk crystals in HSE06, plus any spin–orbit shift from r²SCAN in VASP, lined up by the atoms' potentials in each slab's middle, and followed to the interface along any field there.", "check_against_measurements": {"summary": "The valence offsets were compared with published measurements on 103 pairs, whatever face was measured, and the conduction offsets on 40, many of them derived from measured gaps. They were 0.91 and 0.93 eV off (root mean square). Half of the valence offsets were within 0.38 eV, but 19 missed by over 1 eV, and the worst by 3.9 eV. Sorted afterwards, those with a face that is said to be made neutral by a partly filled plane, or with a warning of a field, did no better than predicting no change, and those with a gap of over 6 eV were about 1.2 eV off. The work and the dipole are unchecked. About a fifth of the library was added after this comparison: most of its magnets, ordered alloys and semimetals, every crystal of over 24 atoms, and those with Pr, Nd or a noble gas.", "properties": {"valence offset": {"bar": "missed, with a mean error in a change of 0.92 eV, against a bar of 0.35 and 1.76 for predicting no change", "least_change_taken_as_resolved": "0.95 eV"}, "conduction offset": {"bar": "missed, with a mean error in a change of 0.70 eV, against a bar of 0.35 and 1.42 for predicting no change", "least_change_taken_as_resolved": "0.95 eV"}}}, "warnings": ["Only those faces of Sc₂O₃ that have small cells were tried, so it may have one of lower energy.", "Nothing tests how far the two crystals would react in time, or whether this interface could be grown. Other faces, endings or oxygen contents can give very different values."], "substrate": {"formula": "ZrS3", "space_group": "P2_1/m", "lattice_lengths_A": [5.143, 3.637, 9.022], "face": "(001)", "cells_in_the_ending": 1, "outer_planes_before_relaxing": "S₂, Zr at 1.6 Å, S at 2.5 Å", "on_the_relaxed_bare_face": "each element's outermost atom lies at a depth of 0.0 Å for S and 1.6 Å for Zr", "hse06_gap_eV": 1.97, "r2scan_rvv10_gap_without_spin_orbit_coupling_eV": 1.43, "spin_orbit_coupling_included": true, "bare_ionisation_energy_eV": 6.6, "bare_electron_affinity_eV": 4.64}, "film": {"formula": "Sc2O3", "space_group": "Ia-3", "lattice_lengths_A": [9.841, 9.841, 9.841], "face": "(110)", "cells_in_the_ending": 1, "outer_planes_before_relaxing": "Sc₃O₃, ScO₃ at 0.4 Å, ScO₃ at 1.8 Å, Sc₃O₂ at 2.1 Å", "on_the_relaxed_bare_face": "each element's outermost atom lies at a depth of 0.0 Å for O and 0.2 Å for Sc", "note": "The lattice lengths are the unstrained crystal's, and the bare levels the strained film's.", "hse06_gap_eV": 5.69, "r2scan_rvv10_gap_without_spin_orbit_coupling_eV": 4.42, "spin_orbit_coupling_included": false, "bare_ionisation_energy_eV": 6.6, "bare_electron_affinity_eV": 0.92}, "fit": "1 cell of Sc₂O₃(110) on 4 of ZrS₃(001), with [1-11] along [1-20], in 74.8 Å² and 216 atoms; the film is strained by +4.5% and +4.5% in the plane and −2.9% along its normal", "values": {"valence_offset_eV": 0.34, "conduction_offset_eV": 4.06, "work_of_separation_J_per_m2": 0.49, "shortest_distance_across_A": 2.78, "interface_dipole_eV": 0.34, "alignment": "staggered (type II), with the lower conduction edge in ZrS₃ and the higher valence edge in Sc₂O₃"}, "standard_errors": {"work_of_separation_J_per_m2": 0.01, "valence_offset_eV": 0.09, "conduction_offset_eV": 0.09, "interface_dipole_eV": 0.04, "shortest_distance_across_A": 0.01}, "definitions": {"valence_offset_eV": "The film's valence edge less the substrate's.", "conduction_offset_eV": "The film's conduction edge less the substrate's.", "work_of_separation_J_per_m2": "The energy to part the interface into two relaxed slabs, with the film still strained.", "shortest_distance_across_A": "The shortest distance between an atom of the substrate and one of the film.", "interface_dipole_eV": "How far joining raises the film's levels against the substrate's, from where a common vacuum level puts them.", "standard_errors": "Rough allowances for tied endings, a field in a slab, charge in r²SCAN's bands or a semimetal's gap on the k-mesh. They aren't statistical, and leave out the method's own error."}, "search": ["the learned potential PET-MAD, with D3's dispersion, relaxed 32 placings of 2 pairs of endings, and has a work of separation of 0.67 J/m² for this one", "ZrS₃ ends, before relaxing and in one cell of its face, in S₂, Zr at 1.6 Å, S at 2.5 Å", "Sc₂O₃ ends, before relaxing and in one cell of its face, in Sc₃O₃, ScO₃ at 0.4 Å, ScO₃ at 1.8 Å, Sc₃O₂ at 2.1 Å"], "other_endings": ["in the same DFT with Sc₂O₃ ending in ScO₃, Sc₃O₂ at 0.4 Å, O at 0.6 Å, Sc₃O₃ at 2.0 Å, which ranks 0.02 J/m² behind: valence offset +0.16 eV, conduction offset +3.88 eV, dipole +0.26 eV and work of separation 0.47 J/m², with a bare ionisation energy of 6.70 eV for Sc₂O₃ and Sc–S nearest across (its joined cell's furthest atom, of O, moved 0.40 Å)", "another pair of endings ties with the first, in this ranking or in the potential's alone, so its values could have come first"], "bonding": "shortest distance across 2.78 Å (Sc–S, the film's atom first); contacts within 1.17 times their covalent radii and 0.7 Å of both atoms' shortest: Sc–S 5.3 per nm² at 2.78–2.98 Å", "structure": {"cell_A": [[7.273, 5.143, 0.0], [-7.273, 5.143, 0.0], [0.0, 0.0, 60.48]], "symbols": "S S Zr S S Zr S S S S Zr S S Zr S S S S Zr S S Zr S S S S Zr S S Zr S S S S Zr S S Zr S S S S Zr S S Zr S S S S Zr S S Zr S S S S Zr S S Zr S S S S Zr S S Zr S S S S Zr S S Zr S S S S Zr S S Zr S S S S Zr S S Zr S S O Sc O O Sc Sc O Sc O O Sc O O O Sc Sc O O O Sc O Sc O O Sc Sc O Sc O O Sc O O O Sc Sc O O O Sc O Sc O O Sc Sc O Sc O O Sc O O O Sc Sc O O O Sc O Sc O O Sc Sc O Sc O O Sc O O O Sc Sc O O O Sc O Sc O O Sc Sc O Sc O O Sc O O O Sc Sc O O O Sc O Sc O O Sc Sc O Sc O O Sc O O O Sc Sc O O O Sc", "substrate_atoms": 96, "positions_from_the_learned_potential_A": [[4.55, 5.06, 7.69], [-2.73, 7.12, 7.7], [-0.91, 6.09, 9.27], [-0.91, 8.66, 10.18], [-2.73, 6.08, 11.13], [4.55, 3.52, 12.04], [-0.91, 7.62, 13.6], [6.36, 4.54, 13.62], [-2.73, 6.23, 16.64], [-2.73, 8.29, 16.66], [-0.91, 7.25, 18.22], [6.36, 4.68, 19.12], [-2.73, 7.25, 20.09], [4.55, 4.68, 20.99], [-0.91, 8.78, 22.55], [-0.91, 5.7, 22.57], [-2.73, 7.39, 25.59], [4.55, 4.31, 25.61], [-0.91, 8.42, 27.17], [-0.91, 5.85, 28.08], [4.55, 3.27, 29.03], [-2.74, 5.84, 29.93], [6.37, 4.79, 31.48], [-0.92, 6.88, 31.47], [0.91, 5.06, 7.69], [0.9, 1.98, 7.7], [-4.55, 6.09, 9.27], [2.73, 3.52, 10.18], [0.91, 0.94, 11.13], [0.91, 3.52, 12.04], [2.73, 2.47, 13.6], [2.73, 4.54, 13.62], [0.91, 1.09, 16.64], [0.91, 3.15, 16.66], [2.73, 2.11, 18.22], [2.73, 4.68, 19.12], [0.91, 2.11, 20.09], [0.91, 4.68, 20.99], [2.73, 3.64, 22.55], [-4.55, 5.7, 22.57], [0.91, 2.25, 25.59], [0.91, 4.31, 25.61], [2.73, 3.27, 27.17], [-4.55, 5.84, 28.08], [0.91, 3.28, 29.04], [0.91, 0.71, 29.94], [2.73, 4.83, 31.52], [-4.55, 6.91, 31.47], [-6.36, 5.06, 7.69], [0.9, 7.12, 7.7], [2.73, 6.09, 9.27], [-4.55, 3.52, 10.18], [0.91, 6.08, 11.13], [0.91, 8.66, 12.04], [2.73, 7.62, 13.6], [-4.55, 4.54, 13.62], [0.91, 6.23, 16.64], [0.91, 8.29, 16.66], [2.73, 7.25, 18.22], [-4.55, 4.68, 19.12], [0.91, 7.25, 20.09], [-6.36, 4.68, 20.99], [-4.55, 3.64, 22.55], [2.73, 5.7, 22.57], [0.91, 7.39, 25.59], [0.91, 9.46, 25.61], [-4.55, 3.27, 27.17], [2.73, 5.84, 28.08], [0.92, 8.42, 29.04], [0.91, 5.85, 29.92], [-4.55, 4.85, 31.58], [2.74, 6.89, 31.46], [-2.73, 5.06, 7.69], [-2.73, 1.98, 7.7], [-0.91, 0.95, 9.27], [-0.91, 3.52, 10.18], [4.54, 6.08, 11.13], [-2.73, 3.52, 12.04], [-0.91, 2.47, 13.6], [-0.91, 4.54, 13.62], [4.55, 6.23, 16.64], [-2.73, 3.15, 16.66], [-0.91, 2.11, 18.22], [-0.91, 4.68, 19.12], [-2.73, 2.11, 20.09], [-2.73, 4.68, 20.99], [-0.91, 3.64, 22.55], [6.36, 5.7, 22.57], [-2.73, 2.25, 25.59], [-2.73, 4.31, 25.61], [-0.91, 3.27, 27.17], [-0.9, 0.71, 28.08], [-2.73, 3.27, 29.04], [4.56, 5.85, 29.92], [-0.9, 4.82, 31.53], [-0.91, 1.71, 31.54], [6.19, 5.44, 52.79], [1.31, 6.8, 52.52], [2.81, 5.43, 52.71], [-4.71, 6.11, 52.53], [-2.77, 6.72, 52.36], [4.59, 6.63, 52.36], [-0.76, 7.53, 52.51], [0.52, 1.48, 52.22], [-1.12, 2.86, 52.2], [2.77, 8.08, 52.25], [-1.14, 9.2, 51.26], [-2.48, 5.27, 51.08], [0.84, 5.67, 50.97], [-3.03, 8.08, 50.96], [2.69, 4.49, 50.88], [-4.57, 4.57, 51.0], [1.2, 2.95, 50.75], [4.59, 5.63, 50.64], [-6.64, 5.24, 50.73], [-0.64, 4.06, 50.66], [2.57, 8.08, 49.5], [-2.42, 6.67, 49.36], [-0.74, 8.09, 49.44], [-1.09, 2.55, 49.24], [0.9, 6.73, 49.14], [0.93, 1.58, 49.16], [-4.39, 5.73, 49.13], [4.23, 6.75, 48.93], [2.53, 5.34, 48.92], [-0.84, 5.35, 48.88], [-4.84, 4.15, 47.74], [1.17, 3.04, 47.68], [-2.8, 7.75, 47.68], [-6.7, 5.37, 47.57], [-0.92, 8.95, 47.51], [-0.92, 3.76, 47.51], [4.86, 5.37, 47.45], [0.95, 7.76, 47.34], [-3.01, 3.04, 47.34], [3.0, 4.15, 47.28], [-1.05, 5.37, 46.13], [1.19, 1.61, 46.06], [-4.38, 5.34, 46.07], [2.55, 5.73, 45.9], [4.54, 6.73, 45.82], [-2.74, 6.73, 45.82], [-0.76, 2.58, 45.75], [0.61, 6.7, 45.59], [-1.1, 8.12, 45.57], [2.84, 2.94, 45.52], [-1.2, 4.16, 44.36], [4.81, 5.28, 44.3], [-6.43, 5.7, 44.31], [-3.06, 2.94, 44.19], [-4.56, 4.5, 44.13], [2.72, 4.55, 44.13], [1.22, 8.09, 44.07], [-2.68, 5.7, 43.96], [0.63, 5.28, 43.96], [-0.64, 9.3, 43.9], [2.59, 2.94, 42.75], [4.82, 6.7, 42.68], [-0.74, 2.98, 42.69], [-1.09, 7.72, 42.52], [0.9, 1.58, 42.44], [0.9, 6.73, 42.45], [2.88, 5.73, 42.37], [-3.02, 6.75, 42.21], [-4.74, 5.33, 42.2], [6.48, 5.37, 42.14], [2.43, 4.15, 40.99], [1.17, 8.18, 40.92], [-2.8, 2.61, 40.93], [0.58, 5.37, 40.82], [-0.92, 3.81, 40.76], [-0.92, 8.91, 40.76], [-2.42, 5.37, 40.69], [0.95, 2.61, 40.58], [4.26, 3.04, 40.59], [-4.28, 4.15, 40.53], [6.22, 5.37, 39.37], [1.19, 6.75, 39.3], [2.89, 5.34, 39.31], [-4.72, 5.73, 39.14], [-2.74, 6.73, 39.07], [4.53, 6.73, 39.07], [-0.76, 7.72, 38.99], [0.61, 1.56, 38.83], [-1.1, 2.98, 38.82], [2.84, 8.09, 38.76], [-1.21, 9.32, 37.62], [-2.43, 5.27, 37.58], [0.8, 5.66, 37.59], [-3.09, 8.08, 37.46], [2.7, 4.49, 37.42], [-4.6, 4.55, 37.39], [1.24, 2.94, 37.38], [4.59, 5.71, 37.24], [-6.63, 5.26, 37.27], [-0.6, 4.15, 37.2], [2.5, 8.05, 36.05], [-2.47, 6.65, 35.92], [-0.75, 8.03, 36.06], [-1.03, 2.52, 35.82], [0.88, 6.7, 35.64], [0.97, 1.55, 35.59], [-4.38, 5.71, 35.65], [4.3, 6.72, 35.4], [2.52, 5.31, 35.5], [-0.82, 5.3, 35.32], [-4.92, 4.0, 34.35], [1.17, 3.12, 34.22], [-2.78, 7.76, 34.25], [-6.7, 5.19, 34.34], [-0.87, 8.94, 34.22], [-0.93, 3.66, 34.19], [4.83, 5.23, 34.2], [0.88, 7.74, 33.92], [-2.93, 3.25, 34.05], [3.11, 3.98, 34.1]], "relaxed_positions_A": [[4.55, 5.06, 7.69], [-2.73, 7.12, 7.7], [-0.91, 6.09, 9.27], [-0.91, 8.66, 10.18], [-2.73, 6.08, 11.13], [4.55, 3.52, 12.04], [-0.91, 7.62, 13.6], [6.36, 4.54, 13.62], [-2.73, 6.23, 16.64], [-2.73, 8.29, 16.66], [-0.91, 7.25, 18.22], [6.36, 4.68, 19.12], [-2.73, 7.25, 20.09], [4.55, 4.68, 20.99], [-0.91, 8.78, 22.55], [-0.91, 5.7, 22.57], [-2.73, 7.39, 25.59], [4.55, 4.31, 25.61], [-0.91, 8.42, 27.17], [-0.92, 5.85, 28.06], [4.55, 3.28, 29.03], [-2.74, 5.84, 29.94], [6.37, 4.8, 31.46], [-0.92, 6.89, 31.47], [0.91, 5.06, 7.69], [0.9, 1.98, 7.7], [-4.55, 6.09, 9.27], [2.73, 3.52, 10.18], [0.91, 0.94, 11.13], [0.91, 3.52, 12.04], [2.73, 2.47, 13.6], [2.73, 4.54, 13.62], [0.91, 1.09, 16.64], [0.91, 3.15, 16.66], [2.73, 2.11, 18.22], [2.73, 4.68, 19.12], [0.91, 2.11, 20.09], [0.91, 4.68, 20.99], [2.73, 3.64, 22.55], [-4.55, 5.7, 22.57], [0.91, 2.25, 25.59], [0.91, 4.31, 25.61], [2.73, 3.27, 27.17], [-4.55, 5.84, 28.06], [0.91, 3.28, 29.04], [0.91, 0.72, 29.94], [2.72, 4.84, 31.52], [-4.56, 6.92, 31.45], [-6.36, 5.06, 7.69], [0.9, 7.12, 7.7], [2.73, 6.09, 9.27], [-4.55, 3.52, 10.18], [0.91, 6.08, 11.13], [0.91, 8.66, 12.04], [2.73, 7.62, 13.6], [-4.55, 4.54, 13.62], [0.91, 6.23, 16.64], [0.91, 8.29, 16.66], [2.73, 7.25, 18.22], [-4.55, 4.68, 19.12], [0.91, 7.25, 20.09], [-6.36, 4.68, 20.99], [-4.55, 3.64, 22.55], [2.73, 5.7, 22.57], [0.91, 7.39, 25.59], [0.91, 9.46, 25.61], [-4.55, 3.27, 27.17], [2.73, 5.84, 28.06], [0.91, 8.42, 29.04], [0.9, 5.86, 29.92], [-4.55, 4.86, 31.56], [2.74, 6.91, 31.44], [-2.73, 5.06, 7.69], [-2.73, 1.98, 7.7], [-0.91, 0.95, 9.27], [-0.91, 3.52, 10.18], [4.54, 6.08, 11.13], [-2.73, 3.52, 12.04], [-0.91, 2.47, 13.6], [-0.91, 4.54, 13.62], [4.55, 6.23, 16.64], [-2.73, 3.15, 16.66], [-0.91, 2.11, 18.22], [-0.91, 4.68, 19.12], [-2.73, 2.11, 20.09], [-2.73, 4.68, 20.99], [-0.91, 3.64, 22.55], [6.36, 5.7, 22.57], [-2.73, 2.25, 25.59], [-2.73, 4.31, 25.61], [-0.91, 3.27, 27.17], [-0.9, 0.71, 28.06], [-2.73, 3.28, 29.04], [4.56, 5.85, 29.93], [-0.9, 4.83, 31.53], [-0.91, 1.72, 31.53], [6.19, 5.43, 52.8], [1.31, 6.79, 52.53], [2.81, 5.42, 52.72], [-4.71, 6.1, 52.54], [-2.77, 6.71, 52.38], [4.59, 6.62, 52.38], [-0.76, 7.51, 52.52], [0.52, 1.46, 52.24], [-1.12, 2.85, 52.21], [2.77, 8.07, 52.27], [-1.13, 9.19, 51.28], [-2.48, 5.26, 51.09], [0.84, 5.66, 50.98], [-3.03, 8.07, 50.98], [2.69, 4.48, 50.89], [-4.57, 4.56, 51.02], [1.2, 2.93, 50.77], [4.59, 5.62, 50.66], [-6.64, 5.23, 50.75], [-0.64, 4.05, 50.68], [2.57, 8.07, 49.51], [-2.42, 6.65, 49.37], [-0.73, 8.08, 49.45], [-1.09, 2.54, 49.25], [0.9, 6.72, 49.15], [0.93, 1.57, 49.18], [-4.38, 5.71, 49.14], [4.24, 6.74, 48.95], [2.53, 5.33, 48.93], [-0.84, 5.34, 48.89], [-4.84, 4.14, 47.75], [1.17, 3.02, 47.69], [-2.79, 7.74, 47.7], [-6.69, 5.35, 47.59], [-0.92, 8.94, 47.52], [-0.92, 3.75, 47.52], [4.86, 5.36, 47.46], [0.95, 7.74, 47.35], [-3.01, 3.03, 47.35], [3.0, 4.14, 47.29], [-1.05, 5.36, 46.14], [1.19, 1.6, 46.07], [-4.38, 5.32, 46.08], [2.56, 5.72, 45.91], [4.54, 6.71, 45.84], [-2.74, 6.71, 45.83], [-0.76, 2.57, 45.76], [0.61, 6.69, 45.6], [-1.1, 8.11, 45.59], [2.84, 2.93, 45.53], [-1.2, 4.15, 44.38], [4.81, 5.26, 44.32], [-6.43, 5.69, 44.32], [-3.06, 2.93, 44.21], [-4.56, 4.49, 44.15], [2.72, 4.54, 44.15], [1.22, 8.08, 44.08], [-2.68, 5.69, 43.97], [0.63, 5.26, 43.98], [-0.64, 9.29, 43.92], [2.59, 2.93, 42.76], [4.83, 6.69, 42.69], [-0.74, 2.97, 42.7], [-1.09, 7.71, 42.54], [0.9, 1.57, 42.46], [0.9, 6.72, 42.46], [2.88, 5.72, 42.38], [-3.02, 6.74, 42.22], [-4.73, 5.32, 42.21], [6.48, 5.36, 42.15], [2.44, 4.14, 41.0], [1.17, 8.17, 40.94], [-2.79, 2.6, 40.94], [0.58, 5.35, 40.83], [-0.92, 3.8, 40.77], [-0.92, 8.89, 40.77], [-2.41, 5.36, 40.71], [0.95, 2.6, 40.6], [4.26, 3.03, 40.6], [-4.27, 4.14, 40.54], [6.23, 5.36, 39.39], [1.19, 6.74, 39.32], [2.89, 5.32, 39.33], [-4.72, 5.72, 39.16], [-2.73, 6.71, 39.08], [4.53, 6.71, 39.08], [-0.76, 7.71, 39.01], [0.61, 1.55, 38.85], [-1.1, 2.96, 38.83], [2.84, 8.07, 38.78], [-1.2, 9.3, 37.65], [-2.44, 5.25, 37.58], [0.8, 5.66, 37.59], [-3.09, 8.06, 37.45], [2.71, 4.47, 37.45], [-4.58, 4.54, 37.43], [1.24, 2.93, 37.37], [4.59, 5.7, 37.24], [-6.63, 5.25, 37.26], [-0.6, 4.13, 37.23], [2.51, 8.03, 36.05], [-2.47, 6.63, 35.94], [-0.73, 8.02, 36.07], [-1.03, 2.5, 35.83], [0.88, 6.68, 35.67], [0.97, 1.52, 35.61], [-4.38, 5.69, 35.65], [4.29, 6.7, 35.41], [2.53, 5.3, 35.52], [-0.81, 5.3, 35.33], [-4.91, 3.99, 34.39], [1.16, 3.11, 34.21], [-2.76, 7.73, 34.25], [-6.69, 5.18, 34.32], [-0.86, 8.92, 34.26], [-0.92, 3.65, 34.23], [4.81, 5.22, 34.16], [0.87, 7.73, 33.92], [-2.94, 3.25, 34.03], [3.11, 3.96, 34.13]], "largest_force_eV_per_A": 0.077}, "notes_on_the_results": {"warnings": ["In the slab of Sc₂O₃, the elements' potentials have shifted from the bulk's by amounts that differ by 0.35 eV, and their mean places its edges."]}, "run_times": ["structure search with the learned potential PET-MAD and D3 (216 atoms): 491 s on 16 vCPUs (AMD EPYC).", "r²SCAN+rVV10 potentials and edges of a bulk crystal in our DFT code, 2 runs (8 to 40 atoms): 8 to 10 s each on 16 vCPUs (AMD EPYC, Intel Xeon).", "HSE06 band edges of a bulk crystal in our DFT code (8 atoms): 9 s on 16 vCPUs (AMD EPYC).", "HSE06 band edges of a bulk crystal in our DFT code (40 atoms): 41 s on 60 vCPUs (AMD EPYC).", "r²SCAN+rVV10 relaxation of a slab in our DFT code, 5 runs (96 to 216 atoms): 48 to 568 s each on 16 vCPUs (AMD EPYC).", "r²SCAN+rVV10 single point of a slab in our DFT code, 2 runs (216 atoms): 207 to 316 s each on 60 vCPUs (AMD EPYC).", "r²SCAN+rVV10 single point of a slab in our DFT code, 3 runs (96 to 120 atoms): 87 to 247 s each on 16 vCPUs (AMD EPYC, Intel Xeon)."]}